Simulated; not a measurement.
{"series": "Pairs of Y on a site of Al with a defect on a site of Al in wurtzite AlN, at the charge -2", "what_changes": "the partner", "about": "These values are gathered from the members' own records, and the series may have further members that aren't given here. A pair of members is compared in the methods that have both. The methods disagree on it if two put it in opposite orders, each by more than any stated margin, and it's otherwise too close to tell if one is within that margin. Signs are counted likewise. A percentage is null where the mean size is within the margin. Agreement between methods doesn't show that they're right.", "quantities": [{"quantity": "the relaxation volume with the Fermi level tied to the valence band's edge, in Å³", "methods_and_checks": ["Plane-wave PAW DFT, from supercells' stresses, with each method on its own lattice. Against measurements, and as a share of their mean size, HSE06 missed the volumes of 12 dopants in Si, Ge, GaAs and diamond by 20% on average, the pressure shifts of 16 levels in Si, Ge, GaAs and InP by 19%, and the traceless dipoles of 6 defects in Si and diamond by 26%, with every clear sign right. Most of those levels' shifts are largely the band's own. No other host was checked, and so no oxide or nitride."], "members": [{"member": "Li on a site of Al", "HSE06": 15.8, "DD-r²SCAN": 15.9, "r²SCAN": 15.8}, {"member": "a vacancy of Al", "HSE06": 13.8, "DD-r²SCAN": 13.7, "r²SCAN": 13.6}], "agreement": {"margin": 0.7, "all methods": {"on_each_member's_sign": {"agree": 2, "disagree": 0}, "on_each_pair's_order": {"agree": 1, "disagree": 0}}, "DD-r²SCAN against HSE06": {"on_each_member's_sign": {"agree": 2, "disagree": 0}, "on_each_pair's_order": {"agree": 1, "disagree": 0}, "mean_difference": 0.0, "mean_absolute_difference_as_percent_of_the_mean_size": 0.7, "mean_absolute_difference_in_changes_between_members_as_percent_of_their_mean_size": 10.0}, "r²SCAN against HSE06": {"on_each_member's_sign": {"agree": 2, "disagree": 0}, "on_each_pair's_order": {"agree": 1, "disagree": 0}, "mean_difference": -0.1, "mean_absolute_difference_as_percent_of_the_mean_size": 0.7, "mean_absolute_difference_in_changes_between_members_as_percent_of_their_mean_size": 10.0}}}]}